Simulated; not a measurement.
{"reaction": "MoF5 + N2H4 → Mo(NH2NH)F4 + HF", "what": "Protolysis in the gas: the NH2NH of N2H4 takes the place of F on Mo, and that leaves with its H.", "about": "One reaction of two uncharged molecules in the gas. The first is a precursor for atomic layer or chemical vapour deposition, a fragment of one or the product of its earlier exchanges, and the other a co-reactant, etchant, by-product or radical that it may meet. Such reactions run where doses overlap, and are only analogues of those on a surface. The reaction was listed by rule, so the same pair may react faster in another way, and its molecules may never have been made. Each is taken as a monomer, though some, such as BH3 and many of Al's, dimerise. Formulas show which atoms are joined, and no multiple bonds.", "method": {"program": "PySCF 2.15.1, in Gaussian basis sets with density fitting. Elements beyond Kr have scalar-relativistic core potentials, and lighter ones no relativity.", "search": "The learned potential OrbMol-v2 searched each molecule's shapes, conformers and spins. It sought the path from random guesses with the bonds half made, and by drawing the free molecules together, and followed each saddle down on both sides. Isomers of one complex are taken to interconvert freely.", "structures": "The lowest few forms of each molecule and the lowest path's saddles were relaxed in ωB97X-D3(BJ), in def2-TZVP with def2-SVP on C and H. So were that path's intermediates, and the reactants' complex and the deepest one where the potential binds them by over 34 kJ/mol, in one whole spin. That functional also gave the harmonic vibrations (by finite differences), the dipoles, the Mayer bond orders and the Hirshfeld charges, whose free atoms are spherical, spin-restricted Hartree–Fock ones.", "energies": "Single points on those structures in def2-TZVPD, with no counterpoise correction. ωB97M-V is the main method, and each molecule has the spin that is lowest in it. Open shells are unrestricted, and so is a singlet saddle, pair's complex or molecule with a partly filled d shell, where ωB97X-D3(BJ) finds that lower. Those states were tested for stability only in that functional, from which the others start. The d⁰ molecules of Cr, Ru and Os were tested too, unless a doubt says otherwise, but are taken as open shells only where all four functionals prefer that by 8 kJ/mol or more, since exact exchange favours it. Other singlet molecules are restricted and untested. r²SCAN has no exact exchange, and usually puts barriers too low. Spin–orbit coupling is left out, but for the levels of free O, OH and halogen atoms, which are from separate first-order PBE0 runs in our DFT code.", "CCSD(T)": "On restricted Hartree–Fock orbitals with a frozen core, in def2-TZVPP, plus MP2's change on going to def2-QZVPP. It isn't extrapolated to a complete basis. Transition metals' outer s and p shells, and the d shells of Ga to Br and In to I, are correlated in these valence bases with no counterpoise correction, which overbinds their saddles and complexes (by up to 26 kJ/mol, or 39%, in a few tests in MP2).", "thermal_terms": "Ideal gases at 1 bar, of rigid rotors with unscaled harmonic vibrations, each in one conformer. The entropy of modes under about 100 cm⁻¹ is damped by Grimme's formula. All the methods share these terms.", "rates": "Transition-state theory from the free reactants over each saddle, with Eckart's tunnelling. That is in series with their meeting, as hard spheres 5 Å across, and with the products' parting, by detailed balance with such a meeting (or for a single product, with its falling apart at kT/h). They're forward rates, in the limit of high pressure, with any complex in a steady state. An error of 10 kJ/mol changes one eightfold at 300 °C. The shared entropies' error can be tenfold too, and isn't in the spread."}, "known_errors": ["Against measurements on small molecules, ωB97M-V missed three of our five marks. Its reaction enthalpies are off by 7 kJ/mol on average (8%) in 27 cases with no transition metal, which passed, and by 20 (24%) in 14 with one, which missed. Its 16 rates of abstraction are off threefold on average, which passed. Its 12 other rates are off twentyfold, and their changes between like cases by 106%, which missed. The worst are its only two of transition metals: Ti(NMe2)4 with NH3 is ten million times too slow, for no known reason, and Fe(CO)4 with H2, which changes spin, 20,000 times too fast. Its 20 activation energies are off by 7 kJ/mol (42%), which missed. In that order CCSD(T), which lacks that Ti case, is off by 6%, 16%, elevenfold, eightfold and 21%. Four more cases have no calculated rate. Nearly all the rates are of silanes and germanes, and none is of Mo, W, Ru, Rh or Ir, nor of an exchange between centres, a silylation, an addition to an oxo or a transfer of O.", "In 47 random cases with a rate, most of them small, a separate search from other random starts gave one over ten times higher in 1 (2%), by 300,000 times, and over ten times lower in 2.", "DFT refines only the potential's lowest saddle for a stage, unless that fails. "], "molecules": {"MoF5": {"spin": "doublet", "reacting_bonds": ["Mo–F 1.81 Å, order 0.96"], "charges_e": ["Mo +1.08"], "dipole_D": 0.73, "symmetry_number": 2}, "N2H4": {"spin": "singlet", "reacting_bonds": ["H–N 1.02 Å, order 0.99"], "dipole_D": 2.04, "symmetry_number": 2}, "Mo(NH2NH)F4": {"spin": "doublet", "reacting_bonds": ["Mo–N 1.98 Å, order 0.99; summed over that group's 2 donor atoms, 1.61"], "charges_e": ["Mo +0.93"], "dipole_D": 4.94, "symmetry_number": 1}, "HF": {"spin": "singlet", "reacting_bonds": ["H–F 0.93 Å, order 0.97"], "dipole_D": 1.9, "symmetry_number": 1}}, "reaction_enthalpy_at_298_K_kJ_mol": {"ωB97M-V": -42.5, "PW6B95-D3(BJ)": -46.9, "PBE0-D3(BJ)": -46.6, "r²SCAN-D4": -39.1, "CCSD(T)": -59.5, "range": "20.4 kJ/mol, 43% of their mean size", "signs": "agree"}, "of_which_zero_point_kJ_mol": -4.2, "reaction_entropy_at_298_K_J_mol_K": -33.1, "ωB97M-V_reaction_free_energy_at_1_bar_kJ_mol": {"100 °C": -30.5, "200 °C": -28.0, "300 °C": -25.9, "400 °C": -23.9}, "paths": [{"whole_spin": "doublet", "tries": 248, "path": "The lowest found. A lower one may exist.", "stages": [{"saddle_between": "the reactants' complex and the products' complex, by descents in DFT", "imaginary_mode_cm-1": "670i", "enthalpy_over_the_free_reactants_at_298_K_kJ_mol": {"ωB97M-V": -43.1, "PW6B95-D3(BJ)": -46.0, "PBE0-D3(BJ)": -50.4, "r²SCAN-D4": -59.3, "CCSD(T)": -51.4, "range": "16.2 kJ/mol, 32% of their mean size", "signs": "agree"}, "of_which_zero_point_kJ_mol": -1.2, "entropy_at_298_K_J_mol_K": -189.8, "parting": ["Mo–F 2.21 Å, order 0.41", "H–N 1.31 Å, order 0.39"], "forming": ["Mo–N 2.10 Å, order 0.70; summed over that group's 2 donor atoms, 1.24", "H–F 1.13 Å, order 0.54"], "charge_on_the_first_reactants_atoms_e": -0.36, "spin_on_them": 0.99, "structure_Å": "Mo 0.00 0.00 0.00; F -0.38 0.96 -1.56; F 1.44 1.25 1.11; F -1.16 1.24 0.77; F 1.56 -0.44 -0.91; F -1.22 -1.31 -0.47; N 0.23 -0.47 2.04; H -0.52 -0.71 2.67; H 1.01 0.58 1.91; N 0.77 -1.53 1.31; H 1.77 -1.66 1.41; H 0.25 -2.40 1.35"}], "lowest_complexes_found": [{"what": "the reactants' complex", "enthalpy_over_the_free_reactants_at_298_K_kJ_mol": {"ωB97M-V": -140.8, "PW6B95-D3(BJ)": -136.9, "PBE0-D3(BJ)": -137.9, "r²SCAN-D4": -144.2, "range": "7.3 kJ/mol, 5% of their mean size", "signs": "agree"}, "entropy_at_298_K_J_mol_K": -162.1, "parting": ["Mo–F 1.89 Å, order 0.86", "H–N 1.02 Å, order 0.98"], "forming": ["Mo–N 2.23 Å, order 0.56; summed over that group's 2 donor atoms, 0.60", "H–F 2.38 Å, order 0.00"], "charge_on_the_first_reactants_atoms_e": -0.28, "spin_on_them": 0.99}]}], "rates": {"°C": [100, 200, 300, 400], "log10_rate_constant_cm3_per_molecule_and_s": {"ωB97M-V": [-10.3, -11.3, -11.9, -12.4], "PW6B95-D3(BJ)": [-10.0, -11.0, -11.7, -12.1], "PBE0-D3(BJ)": [-9.6, -10.5, -11.3, -11.8], "r²SCAN-D4": [-9.4, -9.7, -10.5, -11.1], "CCSD(T)": [-9.6, -10.4, -11.2, -11.7], "range": [0.9, 1.6, 1.4, 1.3]}, "ωB97M-V_log10_chance_per_collision": [-0.9, -2.0, -2.7, -3.1], "ωB97M-V_limited_at_300_°C_by": "a saddle", "ωB97M-V_tunnelling_factor_at_the_highest_saddle": [1.0, 1.0, 1.0, 1.0]}, "doubts": ["Some of these results are doubtful; see the notes after them."], "notes_on_the_results": {"doubts": ["Its highest saddle lies below the free reactants in electronic energy, where transition-state theory overstates the rate. No barrier was sought on the way into the complex before it."]}, "run_times": ["search over shapes, conformers and spins, with the learned potential OrbMol-v2, 4 runs (2 to 10 atoms): 12 to 37 s each on 4 vCPUs (AMD EPYC).", "ωB97X-D3(BJ) relaxations and vibrations, and single points in four functionals, in PySCF (6 atoms): 1,001 s on 16 vCPUs (AMD EPYC).", "ωB97X-D3(BJ) relaxations and vibrations, and single points in four functionals, in PySCF, 2 runs (2 to 6 atoms): 10 to 35 s each on 4 vCPUs (AMD EPYC).", "ωB97X-D3(BJ) relaxations and vibrations, and single points in four functionals, in PySCF (10 atoms): 2,502 s on 8 vCPUs (AMD EPYC).", "search for a reaction's path, with the learned potential OrbMol-v2, 2 runs (12 atoms): 375 to 464 s each on 16 vCPUs (AMD EPYC, Intel Xeon).", "ωB97X-D3(BJ) saddle search and vibrations, and single points in four functionals, in PySCF (12 atoms): 4,925 s on 8 vCPUs (AMD EPYC).", "ωB97X-D3(BJ) relaxation of a complex, its vibrations, and single points in four functionals, in PySCF (12 atoms): 1,296 s on 8 vCPUs (AMD EPYC).", "CCSD(T) in a triple-zeta basis, and MP2 in that and a quadruple-zeta one, in PySCF, 2 runs (10 to 12 atoms): 6,565 to 13,108 s each on 32 vCPUs (AMD EPYC).", "CCSD(T) in a triple-zeta basis, and MP2 in that and a quadruple-zeta one, in PySCF (6 atoms): 2,412 s on 16 vCPUs (AMD EPYC).", "CCSD(T) in a triple-zeta basis, and MP2 in that and a quadruple-zeta one, in PySCF, 2 runs (2 to 6 atoms): 4 to 22 s each on 4 vCPUs (AMD EPYC)."]}